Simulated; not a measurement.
{"formula": "BiSb2", "space_group": "Cm", "property": "Bader charges", "method": {"name": "r²SCAN+rVV10, with Bader's analysis of the density", "program": "our DFT code", "known_error": "In our tests on over 100 crystals, our DFT code's and VASP's mean charges of an element differed by 0.01 e in the median, and by about 0.3 e at most, in perchlorates, where our DFT code's match a calculation with all the electrons."}, "notes": ["Sites are numbered by element in the order of the structure's list, and are given only where an element's atoms differ by 0.05 e or more.", "A Bader charge is not an oxidation state: in a salt it's usually smaller, and in an alloy it also counts how the atoms share the space.", "Our own script averages the atoms' charges, and gives any maximum of the density on a bond between two like atoms of a non-metal or metalloid to those atoms.", "Electrons between the atoms, as in an electride, count as an atom's unless the density has a maximum there.", "The values leave out spin–orbit coupling."], "caution": "The crystal's structure or ground state is in some doubt; see the notes after the results.", "structure": {"cell": {"a": 8.156, "b": 4.403, "c": 10.844, "beta": 92.53}, "sites": [["Bi", "2a", 0, 0, 0], ["Bi", "2a", 0.3347, 0, 0.6608], ["Sb", "2a", 0.045, 0, 0.4813], ["Sb", "2a", 0.3762, 0, 0.1594], ["Sb", "2a", 0.6606, 0, 0.3296], ["Sb", "2a", 0.7119, 0, 0.82]], "relaxed_in": "r²SCAN+rVV10", "starting_structure": "a guess, made by putting other elements into another crystal's structure, and relaxing or resizing it with learned potentials"}, "values": {"mean_charges_e": {"Bi": 0.21, "Sb": -0.11}, "charges_of_unlike_sites_e": {"Sb1": -0.13, "Sb2": -0.14, "Sb3": 0.06, "Sb4": -0.22}, "mean_basin_volumes_Å3": {"Bi": 32.0, "Sb": 32.6}}, "ground_state": {"method": "r²SCAN+rVV10", "program": "our DFT code", "energy_above_hull_meV_per_atom": 8, "magnetic_order": "none"}, "notes_on_the_results": {"notes": ["The remaining notes are on the crystal's structure and ground state.", "The ground state's bands, in r²SCAN+rVV10, touch or overlap only slightly, and that functional can close a real gap."]}, "run_times": {"this_property": ["Our DFT code, r²SCAN+rVV10 single point with Bader charges (6 atoms, 484 k-points): 17 s on 16 vCPUs (AMD EPYC)."]}}